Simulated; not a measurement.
{"series": "Adsorption of CHF3 on monoclinic HfO₂(001)", "what_changes": "how the surface is ended", "about": "These values are gathered from the members' own records, and the series may have further members that aren't given here. A pair of members is compared in the methods that have both. The methods disagree on it if two put it in opposite orders, each by more than any stated margin, and it's otherwise too close to tell if one is within that margin. Signs are counted likewise. A percentage is null where the mean size is within the margin. Agreement between methods doesn't show that they're right.", "quantities": [{"quantity": "adsorption energy, in eV", "methods_and_checks": ["Plane-wave PAW DFT, with one adsorbate in a periodic slab's cell. A learned potential proposed the poses, r²SCAN+rVV10 relaxed the best, and the other functionals took its lowest structure, which they relaxed again on metals and left as it was elsewhere, so another form may be lower in them. Each value is for the lowest structure found in which the adsorbate stays whole, counted from the clean slab and the free adsorbate, and is negative for binding. A member that reacted in every start, or in effect in its lowest structure, is missing. Reactions weren't searched for and no barrier was calculated, so a member with no remark on a lower product may be only metastable too. Members can also differ in their cell, as each one's coverage shows, and unlike surfaces in their slab's thickness and in how fully they're ended."], "members": [{"member": "bare monoclinic HfO₂(001)", "note": "0.9 per nm²; F bonded to the surface's Hf at 2.35 Å, with 2 Hf–O bonds of the slab opened; counted from a metastable form of the clean slab; its class is unchecked against measurements", "r²SCAN+rVV10": -0.74, "rev-vdW-DF2": -0.42, "RPBE-D3": -0.12, "HSE06-D3": -0.56, "ωB97M-V": -0.72}, {"member": "fluorinated monoclinic HfO₂(001), with 7.6 bridging F per nm²", "note": "0.9 per nm²; F bonded to the surface's Hf at 2.39 Å; counted from a metastable form of the clean slab; its class is unchecked against measurements", "r²SCAN+rVV10": -0.64, "rev-vdW-DF2": -0.45, "RPBE-D3": -0.33, "HSE06-D3": -0.49, "ωB97M-V": -0.63}, {"member": "aminated monoclinic HfO₂(001), with 3.8 bridging NH₂ and 3.8 bridging OH per nm²", "note": "0.9 per nm²; F partly bonded to the surface's Hf at 2.84 Å; counted from a metastable form of the clean slab; its class is unchecked against measurements", "r²SCAN+rVV10": -0.45, "rev-vdW-DF2": -0.32, "RPBE-D3": -0.29, "HSE06-D3": -0.37, "ωB97M-V": -0.44}, {"member": "hydroxylated monoclinic HfO₂(001), with 7.6 bridging OH per nm²", "note": "0.9 per nm²; F bonded to the surface's Hf at 2.59 Å; its class is unchecked against measurements", "r²SCAN+rVV10": -0.5, "rev-vdW-DF2": -0.34, "RPBE-D3": -0.25, "HSE06-D3": -0.37, "ωB97M-V": -0.49}], "agreement": {"margin": 0.05, "all methods": {"on_each_member's_sign": {"agree": 4, "disagree": 0}, "on_each_pair's_order": {"agree": 1, "disagree": 3, "too_close_to_tell": 2}}, "rev-vdW-DF2 against r²SCAN+rVV10": {"on_each_member's_sign": {"agree": 4, "disagree": 0}, "on_each_pair's_order": {"agree": 4, "disagree": 0, "too_close_to_tell": 2}, "mean_difference": 0.2, "mean_absolute_difference_as_percent_of_the_mean_size": 34.3, "mean_absolute_difference_in_changes_between_members_as_percent_of_their_mean_size": 59.4}, "RPBE-D3 against r²SCAN+rVV10": {"on_each_member's_sign": {"agree": 4, "disagree": 0}, "on_each_pair's_order": {"agree": 1, "disagree": 3, "too_close_to_tell": 2}, "mean_difference": 0.335, "mean_absolute_difference_as_percent_of_the_mean_size": 57.5, "mean_absolute_difference_in_changes_between_members_as_percent_of_their_mean_size": 142.6}, "HSE06-D3 against r²SCAN+rVV10": {"on_each_member's_sign": {"agree": 4, "disagree": 0}, "on_each_pair's_order": {"agree": 5, "disagree": 0, "too_close_to_tell": 1}, "mean_difference": 0.135, "mean_absolute_difference_as_percent_of_the_mean_size": 23.2, "mean_absolute_difference_in_changes_between_members_as_percent_of_their_mean_size": 31.7}, "ωB97M-V against r²SCAN+rVV10": {"on_each_member's_sign": {"agree": 4, "disagree": 0}, "on_each_pair's_order": {"agree": 5, "disagree": 0, "too_close_to_tell": 1}, "mean_difference": 0.0125, "mean_absolute_difference_as_percent_of_the_mean_size": 2.1, "mean_absolute_difference_in_changes_between_members_as_percent_of_their_mean_size": 3.0}}}]}